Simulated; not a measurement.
{"formula": "RaVS3", "space_group": "Cmc2_1", "property": "orbital make-up of the electronic states", "method": {"name": "r²SCAN, with Löwdin's projections of the states", "program": "our DFT code", "known_error": "In our tests on 61 crystals, our DFT code and VASP agreed within 0.05 eV on a centre and 1 point on a share nine times in ten, but another choice of orbitals often changes a share by 10 to 60% of itself, and typically moves a centre by 0.1 eV, or by 0.3 for an early metal's d and 0.7 for a metal's p."}, "notes": ["Our DFT code projects the states on free atoms' orbitals, made orthogonal by Löwdin's method, and our own script averages over energy, so counts and shares are approximate.", "A shell's centre is the mean energy of the middle 80% of its filled states, over all its element's atoms, and its marks are the means around their 10% and 90% points. Its count includes its share of the bonds, so a formally empty shell has one too.", "Energies are from the valence-band top, and states are counted down to −17 eV. A shell may have gaps between its marks, so its centre is a mean and needn't be a level. Weight in a distant band can pull a mark far out, and the centre too.", "The shares of the highest filled and the lowest empty state are means over any states that are degenerate with them. Those within 0.3 eV can differ, since a flatter band nearby can outweigh that state.", "The rest of the states lies in shells that aren't named, such as most elements' outer s, or in no orbital, as between the atoms. Most metals' empty p shells aren't projected on, so their neighbours' counts and shares take in part of that weight.", "The empty d shell of Ra is projected on for the shares, and not for the counts.", "The d shell of Ra is wide enough to take in part of the neighbours' states, so its weight in the filled states can be too high.", "The values leave out spin–orbit coupling.", "The remaining notes are on the crystal's structure and ground state.", "Nearly all the compounds of Ra from which the hull is built are copies of like elements' compounds, so a missing competing phase is likelier than usual.", "r²SCAN can choose the wrong magnetic order, or give one to a crystal that really has none."], "caution": "The crystal's structure or ground state is in some doubt; see the notes after the results.", "structure": {"cell": {"a": 6.924, "b": 12.075, "c": 5.818}, "sites": [["Ra", "4a", 0, 0.1658, 0], ["V", "4a", 0, 0.4606, 0.3047], ["S", "4a", 0, 0.3072, 0.4908], ["S", "8b", 0.2286, 0.4356, 1.0075]], "relaxed_in": "r²SCAN", "starting_structure": "a guess, made by putting other elements into another crystal's structure, with its cell estimated from like compounds, by learned potentials and a fit to DFT's volumes"}, "values": {"filled_shells": {"V 3d": {"electrons_per_atom": 3.7, "centre_eV": -2.6, "lower_mark_eV": null, "upper_mark_eV": -0.2}, "S 3p": {"electrons_per_atom": 4.9, "centre_eV": -2.81, "lower_mark_eV": -4.4, "upper_mark_eV": -1.2}}, "shares_within_0.3_eV_of_the_valence_band_top_percent": {"V 3d": 72, "S 3p": 24, "Ra 6d": 2, "the rest": 3}, "shares_within_0.3_eV_of_the_conduction_band_bottom_percent": {"V 3d": 66, "S 3p": 24, "Ra 6d": 4, "the rest": 5}, "shares_of_the_highest_filled_state_percent": {"V 3d": 74, "S 3p": 22, "Ra 6d": 2, "the rest": 2}, "shares_of_the_lowest_empty_state_percent": {"V 3d": 68, "S 3p": 21, "Ra 6d": 7, "the rest": 4}, "other_spins_edge_below_the_valence_band_top_eV": 0.66, "other_spins_edge_above_the_conduction_band_bottom_eV": 0.13, "top_and_bottom_have_opposite_spins": false}, "ground_state": {"method": "r²SCAN", "program": "our DFT code", "energy_above_hull_meV_per_atom": 0, "magnetic_order": "ferromagnetic", "kind_of_order_is_decided_in_this_method": false}, "notes_on_the_results": {"notes": ["Part of V 3d lies far down, among the s bands, which pull its lower mark down to −6.0 eV, so that isn't given as a value.", "The remaining notes are on the crystal's structure and ground state.", "The magnetic order is undecided, since the lowest states are too close to rank with confidence.", "The gap depends on the order: in r²SCAN and on the same k-points, another state, with opposed spins and no net moment, has a gap that is 0.05 eV wider.", "Without a U, the gap in r²SCAN of a compound with moments on an open d shell can be several times too narrow."]}, "run_times": {"this_property": ["Our DFT code, r²SCAN single point with density of states, 2 runs (10 atoms, 5×5×5 k-mesh, 810-point k-mesh for the density of states, spin-polarised): 53 to 81 s each on 16 vCPUs.", "Of these, the runs added for the analysis of the shells (methods run: r²SCAN) used 14 vCPU-minutes.", "Of these, the runs added for the analysis of the band edges (methods run: r²SCAN) used 22 vCPU-minutes.", "A calculation may also rest on runs that weren't added for it."]}}